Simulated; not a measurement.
{"material": "P6₃/mcm Ti₅Si₃(10-10) on I-43d Bi₄Ge₃O₁₂(110)", "family": "metals on semiconductors and insulators", "design": {"substrate": "Bi4Ge3O12", "film": "Ti5Si3", "fit": 1}, "method": "One abrupt interface between two stoichiometric slabs in vacuum, at 0 K, with the film strained to the substrate. Indices are on the axes of each space group's standard setting. Each crystal was relaxed beforehand in r²SCAN+rVV10 in VASP. The learned potential PET-MAD ranked its faces and endings, and with D3 chose the arrangement, and but for magnetic metals and some other magnets set the film's thinning and inner displacements and each slab's far face, which DFT holds as they are. r²SCAN+rVV10 in our DFT code (PAW, 480 eV, dipole correction) relaxed up to 6 Å on each side of the interface, and the same atoms of each slab alone, for up to three pairs of endings. The values are those of the pair with the highest work of separation less the cost of its two cuts, which is the potential's less what the bare slabs gain in DFT. Band edges are those of the unstrained bulk crystals in HSE06, plus any spin–orbit shift, lined up by the atoms' potentials in each slab's middle, and followed to the interface along any field there. The spin–orbit shifts of Bi₄Ge₃O₁₂ are HSE06's own, on that build. They're how far the whole zone's edges move, against the mean potential, when the coupling is turned on.", "check_against_measurements": {"summary": "The barriers were compared with published measurements on 249 pairs, whatever face was measured and with a pair's two barriers related by its measured gap, and were 0.45 eV off for electrons and 0.53 for holes (root mean square), with the largest misses on wide gaps. Their differences between two substrates under one metal beat predicting none, though for electrons only narrowly without the gaps of over 5 eV, but those between two metals on one substrate didn't: they were 0.44 eV off against 0.38, though 70% of those measured at 0.2 eV or more had the right sign. The works were compared with those of 62 pairs, mostly from liquid drops on ceramics or glass and then raised by 28% (the median by which the solid metals' calculated surface energies exceed their liquids' measured surface tensions), and were 0.76 J/m² too high on average, most of all on nitrides, SiC and diamond, and their differences were worse than predicting none (1.04 against 0.54 J/m²). The dipole is unchecked. Where two metals' barriers were calculated to differ by 0.65 eV or more, the measured difference was typically a third of that, so a ranking of metals is the calculation's, and may not hold in real contacts. The 25 electron barriers that were calculated at 0.6 eV or less, with 1.5 eV or more for holes, were 0.5 eV too low on average. About a fifth of the library was added after this comparison: most of its magnets, ordered alloys and semimetals, every crystal of over 24 atoms, and those with Pr, Nd or a noble gas. Eleven electron barriers with those metals, seven of them Cr's, were then 0.77 eV off, or 0.43 without Cr on BN, which was 2.2 eV too low. Three more were stopped unfinished.", "properties": {"electron barrier": {"bar": "missed, with an error in a change of substrate of 0.63 eV, against a bar of 0.40 and 1.31 for predicting no change", "least_change_taken_as_resolved": "0.65 eV"}, "hole barrier": {"bar": "missed, with an error in a change of substrate of 0.80 eV, against a bar of 0.40 and 1.71 for predicting no change", "least_change_taken_as_resolved": "0.8 eV"}}, "failed": {"a barrier's change between two metals on one substrate": "an error of 0.44 eV, against a bar of 0.40 and 0.38 for predicting no change", "work of separation": "an error in a change of 1.04 J/m², against a bar of 0.45 and 0.54 for predicting no change"}}, "known_limit": "Against measurements of liquid metals on crystals with a gap, this method's works of separation did worse than predicting no change. They are those of ideal, clean faces, and can be many times the measured ones, above all on diamond, SiC and nitrides.", "warnings": ["Only those faces of Bi₄Ge₃O₁₂ that have small cells were tried, so it may have one of lower energy.", "Nothing tests how far the two crystals would react in time, or whether this interface could be grown. Other faces, endings or oxygen contents can give very different values."], "caution": "Some of these results are doubtful; see the notes after them.", "substrate": {"formula": "Bi4Ge3O12", "space_group": "I-43d", "lattice_lengths_A": [10.468, 10.468, 10.468], "face": "(110)", "cells_in_the_ending": 1, "outer_planes_before_relaxing": "Bi, O₂ at 0.5 Å, GeO₂ at 1.1 Å, BiO at 1.3 Å (the cut goes through a plane of Bi₂, and leaves it partly filled, with Bi)", "on_the_relaxed_bare_face": "each element's outermost atom lies at a depth of 0.0 Å for O, 0.1 Å for Bi and 1.4 Å for Ge", "hse06_gap_eV": 4.44, "r2scan_rvv10_gap_without_spin_orbit_coupling_eV": 4.15, "spin_orbit_coupling_included": true, "bare_ionisation_energy_eV": 7.28, "bare_electron_affinity_eV": 2.84}, "film": {"formula": "Ti5Si3", "space_group": "P6_3/mcm", "lattice_lengths_A": [7.44, 7.44, 5.104], "face": "(10-10)", "cells_in_the_ending": 1, "outer_planes_before_relaxing": "Ti₂, Ti₂ at 0.5 Å, Si₂ at 0.9 Å, Si₂ at 2.3 Å", "on_the_relaxed_bare_face": "each element's outermost atom lies at a depth of 0.0 Å for Ti and 0.3 Å for Si", "note": "The lattice lengths are the unstrained crystal's, and the bare levels the strained film's.", "bare_work_function_eV": 3.75}, "fit": "2 cells of Ti₅Si₃(10-10) on 1 of Bi₄Ge₃O₁₂(110), with [1-21-3] along [1-1-1], in 77.5 Å² and 159 atoms; the film is strained by +2.6% and −0.5% in the plane and −0.2% along its normal", "values": {"electron_barrier_eV": 1.37, "hole_barrier_eV": 3.07, "work_of_separation_J_per_m2": 3.44, "shortest_distance_across_A": 1.82, "interface_dipole_eV": -0.47}, "standard_errors": {}, "definitions": {"electron_barrier_eV": "The substrate's conduction edge less the Fermi level.", "hole_barrier_eV": "The Fermi level less the substrate's valence edge.", "work_of_separation_J_per_m2": "The energy to part the interface into two relaxed slabs, with the film still strained.", "shortest_distance_across_A": "The shortest distance between an atom of the substrate and one of the film.", "interface_dipole_eV": "How far joining raises the film's levels against the substrate's, from where a common vacuum level puts them."}, "search": ["the learned potential PET-MAD, with D3's dispersion, relaxed 64 placings of 6 pairs of endings, and has a work of separation of 3.46 J/m² for this one", "Bi₄Ge₃O₁₂ ends, before relaxing and in one cell of its face, in Bi, O₂ at 0.5 Å, GeO₂ at 1.1 Å, BiO at 1.3 Å (the cut goes through a plane of Bi₂, and leaves it partly filled, with Bi)", "Ti₅Si₃ ends, before relaxing and in one cell of its face, in Ti₂, Ti₂ at 0.5 Å, Si₂ at 0.9 Å, Si₂ at 2.3 Å"], "other_endings": ["in the same DFT with Bi₄Ge₃O₁₂ ending in O, Bi at 0.6 Å, O at 1.0 Å, GeO₂ at 1.7 Å (the cut goes through a plane of GeO₂, and leaves it partly filled, with O), which ranks 0.72 J/m² behind: electron barrier 1.84 eV, hole barrier 2.60 eV, dipole −1.03 eV and work of separation 2.64 J/m², with a bare ionisation energy of 7.38 eV for Bi₄Ge₃O₁₂ and Ti–O nearest across (its joined cell's furthest atom, of O, moved 1.50 Å; less sure, for a rearranged joined cell and the start of a reaction or of mixing)", "in the same DFT with Bi₄Ge₃O₁₂ ending in O, Bi at 0.6 Å, O at 1.0 Å, GeO₂ at 1.7 Å (the cut goes through a plane of GeO₂, and leaves it partly filled, with O) and Ti₅Si₃ ending in Ti₂Si₂, Ti₂ at 1.6 Å, Ti₂ at 2.1 Å, Si₂ at 2.5 Å, which ranks 0.83 J/m² behind: electron barrier 1.32 eV, hole barrier 3.12 eV, dipole −0.26 eV and work of separation 2.56 J/m², with a bare ionisation energy of 7.38 eV for Bi₄Ge₃O₁₂, a bare work function of 4.00 eV for Ti₅Si₃ and Si–O nearest across (its joined cell's furthest atom, of O, moved 1.97 Å; less sure, for a rearranged joined cell and the start of a reaction or of mixing)"], "bonding": "shortest distance across 1.82 Å (Ti–O, the film's atom first); contacts within 1.17 times their covalent radii and 0.7 Å of both atoms' shortest: Ti–O 14.2 per nm² at 1.82–2.12 Å, Ti–Ge 2.6 per nm² at 2.57–3.08 Å, Si–Bi 1.3 per nm² at 2.64 Å, Ti–Bi 2.6 per nm² at 2.99–3.35 Å", "structure": {"cell_A": [[9.066, 0.0, 0.0], [-3.022, 8.547, 0.0], [0.0, 0.0, 43.2]], "symbols": "Bi O O Ge O O Bi O O Ge O O Bi O O Ge O O Bi Bi O O Ge O O Bi O O Ge O O Bi O O Ge O O Bi Bi O O Ge O O Bi O O Ge O O Bi O O Ge O O Bi Bi O O Ge O O Bi O O Ge O O Bi O O Ge O O Bi Bi O O Ge O O Bi O O Ge O O Bi O O Ge O O Bi Ti Ti Si Si Ti Ti Ti Ti Si Si Si Si Ti Ti Ti Ti Ti Ti Si Si Ti Ti Ti Ti Si Si Si Si Ti Ti Ti Ti Ti Ti Si Si Ti Ti Ti Ti Si Si Si Si Ti Ti Ti Ti Ti Ti Si Si Ti Ti Ti Ti Si Si Si Si Ti Ti Ti Ti", "substrate_atoms": 95, "positions_from_the_learned_potential_A": [[5.07, 5.19, 6.74], [3.77, 3.57, 6.94], [-1.29, 8.08, 6.72], [-0.75, 3.34, 7.67], [-0.35, 1.88, 6.96], [6.66, 3.8, 7.7], [0.61, 7.35, 7.35], [4.49, 0.72, 7.62], [3.97, 7.1, 7.23], [3.78, 2.24, 8.08], [0.28, 4.64, 8.06], [2.1, 2.04, 8.58], [0.72, 0.43, 8.27], [4.86, 5.43, 8.86], [2.05, 6.43, 9.22], [3.72, 6.84, 8.95], [-0.5, 7.62, 9.2], [4.61, 2.66, 9.6], [6.15, 4.17, 10.11], [1.54, 4.26, 9.86], [-0.16, 2.74, 10.11], [4.17, 7.86, 10.29], [-0.71, 6.9, 10.78], [6.66, 6.5, 10.97], [0.08, 5.37, 11.06], [5.02, 0.71, 11.05], [6.56, 2.21, 11.45], [4.6, 4.8, 11.48], [-0.76, 2.14, 11.67], [-0.09, 8.08, 11.91], [-0.09, 0.56, 12.07], [5.04, 7.13, 12.28], [2.07, 4.04, 12.31], [3.97, 2.0, 12.48], [3.78, 3.74, 12.59], [2.93, 8.45, 12.88], [-0.56, 3.11, 13.12], [0.51, 4.98, 13.52], [2.02, 0.7, 13.52], [-2.07, 7.38, 13.92], [4.44, 4.18, 14.16], [2.27, 8.01, 14.44], [2.46, 6.27, 14.56], [0.56, 8.31, 14.73], [6.55, 2.85, 14.76], [-1.61, 4.83, 14.97], [1.42, 3.81, 15.13], [-2.27, 6.41, 15.37], [6.14, 0.47, 15.61], [5.09, 6.51, 15.77], [3.53, 4.99, 15.98], [1.6, 1.16, 16.01], [8.11, 2.28, 16.18], [0.76, 2.67, 16.29], [5.48, 3.44, 16.58], [-1.42, 6.92, 16.82], [3.01, 0.0, 17.22], [7.55, 0.0, 17.22], [3.12, 6.92, 17.62], [0.95, 3.44, 17.86], [5.29, 2.67, 18.14], [3.58, 2.28, 18.26], [6.14, 1.16, 18.43], [-1.0, 4.99, 18.46], [0.56, 6.51, 18.67], [1.6, 0.47, 18.83], [2.27, 6.39, 19.05], [5.89, 3.72, 19.39], [2.98, 4.85, 19.47], [2.03, 2.86, 19.66], [5.08, 8.33, 19.59], [6.82, 6.24, 19.7], [-2.3, 7.96, 19.91], [-0.05, 4.52, 20.45], [2.43, 7.42, 20.47], [6.62, 0.78, 20.8], [5.02, 4.91, 21.0], [3.59, 3.55, 21.88], [-1.55, 8.21, 21.5], [-0.81, 3.65, 21.75], [-0.46, 1.97, 21.32], [6.54, 3.71, 22.0], [0.71, 7.48, 22.05], [3.82, 1.01, 21.68], [4.88, 8.09, 22.23], [3.74, 2.21, 23.0], [-0.03, 3.89, 23.33], [2.36, 2.4, 24.18], [0.41, 0.77, 23.08], [4.24, 4.22, 24.6], [2.55, 7.97, 23.19], [4.08, 7.03, 23.49], [0.42, 8.45, 24.13], [5.25, 1.9, 23.95], [-2.14, 6.1, 23.8], [8.14, 1.5, 36.39], [3.42, 1.64, 36.4], [1.18, 0.02, 36.48], [1.32, 3.12, 36.48], [-0.27, 7.45, 34.89], [-0.26, 4.23, 34.89], [2.76, 3.71, 34.35], [1.25, 1.57, 34.35], [3.85, 1.33, 33.97], [7.71, 1.8, 33.97], [-1.34, 8.21, 32.59], [0.81, 3.48, 32.59], [5.78, 1.57, 32.2], [1.25, 7.98, 32.2], [2.76, 2.11, 31.69], [-0.27, 1.03, 31.7], [-1.02, 7.98, 30.11], [0.47, 3.72, 30.07], [7.18, 2.18, 30.1], [4.38, 0.97, 30.08], [-0.31, 1.07, 28.46], [2.68, 2.17, 28.64], [-0.28, 5.85, 27.98], [7.3, 3.69, 27.97], [0.81, 3.5, 27.52], [-1.38, 8.27, 27.65], [7.78, 1.85, 26.09], [3.81, 1.45, 26.52], [2.77, 3.68, 25.77], [1.32, 1.59, 25.82], [-0.27, 4.23, 25.15], [-0.32, 7.5, 25.45], [2.1, 5.78, 36.39], [6.44, 5.92, 36.4], [4.2, 4.3, 36.48], [4.34, 7.4, 36.48], [5.77, 3.18, 34.89], [2.77, 8.5, 34.89], [5.78, 7.98, 34.35], [4.27, 5.84, 34.35], [6.87, 5.61, 33.97], [1.67, 6.08, 33.97], [4.71, 3.94, 32.59], [3.83, 7.75, 32.59], [-0.26, 5.84, 32.2], [7.29, 3.71, 32.2], [5.78, 6.38, 31.69], [2.76, 5.3, 31.7], [5.03, 3.72, 30.11], [3.51, 7.97, 30.06], [1.14, 6.45, 30.09], [-1.69, 5.24, 30.09], [2.72, 5.32, 28.46], [5.73, 6.43, 28.55], [5.84, 1.56, 27.94], [1.23, 7.96, 27.96], [3.78, 7.73, 27.52], [4.68, 3.94, 27.65], [1.64, 6.03, 26.14], [6.79, 5.58, 26.39], [5.77, 8.01, 25.86], [4.24, 5.84, 25.71], [5.47, 0.1, 25.01], [5.68, 3.2, 25.34]], "relaxed_positions_A": [[5.07, 5.19, 6.74], [3.77, 3.57, 6.94], [-1.29, 8.08, 6.72], [-0.75, 3.34, 7.67], [-0.35, 1.88, 6.96], [6.66, 3.8, 7.7], [0.61, 7.35, 7.35], [4.49, 0.72, 7.62], [3.97, 7.1, 7.23], [3.78, 2.24, 8.08], [0.28, 4.64, 8.06], [2.1, 2.04, 8.58], [0.72, 0.43, 8.27], [4.86, 5.43, 8.86], [2.05, 6.43, 9.22], [3.72, 6.84, 8.95], [-0.5, 7.62, 9.2], [4.61, 2.66, 9.6], [6.15, 4.17, 10.11], [1.54, 4.26, 9.86], [-0.16, 2.74, 10.11], [4.17, 7.86, 10.29], [-0.71, 6.9, 10.78], [6.66, 6.5, 10.97], [0.08, 5.37, 11.06], [5.02, 0.71, 11.05], [6.56, 2.21, 11.45], [4.6, 4.8, 11.48], [-0.76, 2.14, 11.67], [-0.09, 8.08, 11.91], [-0.09, 0.56, 12.07], [5.04, 7.13, 12.28], [2.07, 4.04, 12.31], [3.97, 2.0, 12.48], [3.78, 3.74, 12.59], [2.93, 8.45, 12.88], [-0.56, 3.11, 13.12], [0.51, 4.98, 13.52], [2.02, 0.7, 13.52], [-2.07, 7.38, 13.92], [4.44, 4.18, 14.16], [2.27, 8.01, 14.44], [2.46, 6.27, 14.56], [0.56, 8.31, 14.73], [6.55, 2.85, 14.76], [-1.61, 4.83, 14.97], [1.42, 3.81, 15.13], [-2.27, 6.41, 15.37], [6.14, 0.47, 15.61], [5.09, 6.51, 15.77], [3.53, 4.99, 15.98], [1.6, 1.16, 16.01], [8.11, 2.28, 16.18], [0.76, 2.67, 16.29], [5.48, 3.44, 16.58], [-1.42, 6.92, 16.82], [3.01, 0.0, 17.22], [7.55, 0.0, 17.22], [3.12, 6.92, 17.62], [0.95, 3.44, 17.86], [5.29, 2.67, 18.14], [3.58, 2.28, 18.26], [6.14, 1.16, 18.43], [-1.0, 4.99, 18.46], [0.56, 6.51, 18.67], [1.6, 0.47, 18.83], [2.27, 6.4, 19.06], [5.88, 3.71, 19.39], [2.98, 4.84, 19.42], [2.05, 2.85, 19.67], [5.03, 8.3, 19.64], [6.7, 6.25, 19.5], [-2.33, 7.94, 19.88], [-0.1, 4.72, 20.49], [2.43, 7.41, 20.49], [6.64, 0.87, 20.83], [4.98, 4.98, 20.95], [3.61, 3.54, 21.78], [-1.65, 7.98, 21.5], [-0.88, 3.7, 21.68], [-0.56, 2.11, 21.0], [6.48, 3.8, 22.0], [0.71, 7.43, 22.03], [3.68, 0.98, 21.67], [4.84, 8.47, 22.46], [3.78, 2.23, 22.93], [-0.1, 3.76, 23.29], [2.41, 2.44, 24.13], [0.62, 0.99, 22.95], [4.32, 4.21, 24.53], [2.51, 7.86, 23.18], [4.12, 7.08, 23.44], [0.42, 8.45, 24.14], [5.29, 1.88, 23.86], [-2.11, 6.16, 23.73], [8.17, 1.5, 36.42], [3.45, 1.64, 36.42], [1.21, 0.02, 36.51], [1.35, 3.12, 36.51], [-0.24, 7.45, 34.92], [-0.23, 4.23, 34.92], [2.79, 3.7, 34.37], [1.28, 1.57, 34.37], [3.88, 1.33, 34.0], [7.74, 1.8, 33.99], [-1.31, 8.21, 32.62], [0.84, 3.47, 32.62], [5.81, 1.56, 32.23], [1.28, 7.97, 32.23], [2.79, 2.1, 31.72], [-0.24, 1.03, 31.72], [-1.0, 7.97, 30.12], [0.5, 3.72, 30.07], [7.22, 2.16, 30.11], [4.42, 0.96, 30.09], [-0.26, 1.03, 28.48], [2.68, 2.14, 28.66], [-0.24, 5.83, 27.97], [7.32, 3.69, 27.98], [0.84, 3.48, 27.5], [-1.34, 8.24, 27.64], [7.87, 1.88, 26.12], [3.88, 1.5, 26.56], [2.83, 3.67, 25.7], [1.42, 1.55, 25.78], [-0.22, 4.2, 25.13], [-0.27, 7.43, 25.48], [2.13, 5.77, 36.42], [6.47, 5.91, 36.42], [4.23, 4.29, 36.51], [4.37, 7.39, 36.51], [5.81, 3.17, 34.92], [2.8, 8.5, 34.92], [5.81, 7.98, 34.37], [4.3, 5.84, 34.37], [6.9, 5.6, 34.0], [1.7, 6.07, 33.99], [4.74, 3.93, 32.62], [3.87, 7.75, 32.62], [-0.23, 5.84, 32.23], [7.32, 3.7, 32.23], [5.82, 6.38, 31.72], [2.79, 5.3, 31.72], [5.07, 3.71, 30.11], [3.55, 7.95, 30.06], [1.18, 6.44, 30.1], [-1.66, 5.25, 30.1], [2.78, 5.29, 28.49], [5.78, 6.39, 28.48], [5.92, 1.52, 27.94], [1.27, 7.94, 27.94], [3.81, 7.69, 27.49], [4.68, 3.84, 27.63], [1.71, 5.99, 26.15], [6.87, 5.56, 26.3], [5.85, 8.0, 25.81], [4.33, 5.8, 25.66], [5.36, 0.12, 24.97], [5.68, 3.14, 25.32]], "largest_force_eV_per_A": 0.077}, "notes_on_the_results": {"warnings": ["Bi₄Ge₃O₁₂'s bare levels, and so the dipole, are those of its partly filled plane, and may be far from a real surface's. So may the line-up, where the crystals hardly bond.", "The joined cell has rearranged, moving an atom of Bi in Bi₄Ge₃O₁₂ by 2.3 Å, and another search could end elsewhere.", "The crystals have begun to react or mix, and the values include that. These atoms have lost at least half of their shortest bonds to their own crystal, and are bonded to the other: 1 O of Bi₄Ge₃O₁₂ (from Ge to Ti) and 1 Bi of Bi₄Ge₃O₁₂ (from O to Si).", "Alone, the slab of Bi₄Ge₃O₁₂ has rearranged, moving an atom of Ge by 1.2 Å. Its bare levels are that slab's, and the work is measured against it.", "The comparison with measurements had no search of the whole zone, and took every spin–orbit shift from r²SCAN, so it doesn't test how the edges of Bi₄Ge₃O₁₂ are found here."]}, "run_times": ["structure search with the learned potential PET-MAD and D3 (159 atoms): 971 s on 16 vCPUs (AMD EPYC).", "r²SCAN+rVV10 potentials and edges of a bulk crystal in our DFT code (38 atoms): 28 s on 16 vCPUs (AMD EPYC).", "HSE06 band edges of a bulk crystal in our DFT code (38 atoms): 45 s on 60 vCPUs (AMD EPYC).", "r²SCAN+rVV10 relaxation of a slab in our DFT code, 7 runs (64 to 159 atoms): 121 to 1,256 s each on 16 vCPUs (AMD EPYC, Intel Xeon).", "r²SCAN+rVV10 single point of a slab in our DFT code, 7 runs (64 to 159 atoms): 77 to 518 s each on 16 vCPUs (Intel Xeon).", "HSE06 band edges of Bi₄Ge₃O₁₂, at listed points and over the zone, in our DFT code (38 atoms): 43 s on 16 vCPUs (AMD EPYC).", "HSE06 band edges of Bi₄Ge₃O₁₂ over the zone, without and with spin–orbit coupling, each started from r²SCAN, in our DFT code (38 atoms): 4,048 s on 16 vCPUs (Intel Xeon)."]}